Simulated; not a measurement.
{"series": "The coherent twin boundary on (1 1 2) in bcc Mo, by normal strain", "what_changes": "the normal strain", "about": "These values are gathered from the members' own records, and the series may have further members that aren't given here. A pair of members is compared in the methods that have both. The methods disagree on it if two put it in opposite orders, each by more than any stated margin, and it's otherwise too close to tell if one is within that margin. Signs are counted likewise. A percentage is null where the mean size is within the margin. Agreement between methods doesn't show that they're right.", "quantities": [{"quantity": "the fault's energy, in mJ/m²", "methods_and_checks": [{"for": ["−3% of normal strain", "+3% of normal strain"], "about": "r²SCAN relaxed a member in the DFT code, with plane waves and PAW, and any other functional is a single point on that structure, scaled to its own volume but for HSE06 and TASK. The strain lies along the normal, with the plane's lattice held, and the crystal free to shear. Every functional's energy is at r²SCAN's constant normal stress, and counts the work done against that, which is most of the strain's effect, so their agreement on it says little. Boundaries of this sort haven't been checked against measurements. The effect of strain or of carriers hasn't been checked against measurements."}, {"for": ["none"], "about": "r²SCAN relaxed a member in the DFT code, with plane waves and PAW, and any other functional is a single point on that structure, scaled to its own volume but for HSE06 and TASK. Boundaries of this sort haven't been checked against measurements."}], "members": [{"member": "−3% of normal strain", "r2SCAN": 732.0, "PBEsol": 683.0, "RPBE": 648.0, "LDA": 676.0}, {"member": "none", "r2SCAN": 637.0, "PBEsol": 586.0, "RPBE": 548.0, "LDA": 581.0}, {"member": "+3% of normal strain", "r2SCAN": 548.0, "PBEsol": 498.0, "RPBE": 455.0, "LDA": 497.0}], "agreement": {"margin": 2.0, "all methods": {"on_each_member's_sign": {"agree": 3, "disagree": 0}, "on_each_pair's_order": {"agree": 3, "disagree": 0}}, "PBEsol against r2SCAN": {"on_each_member's_sign": {"agree": 3, "disagree": 0}, "on_each_pair's_order": {"agree": 3, "disagree": 0}, "mean_difference": -50.0, "mean_absolute_difference_as_percent_of_the_mean_size": 7.8, "mean_absolute_difference_in_changes_between_members_as_percent_of_their_mean_size": 1.1}, "RPBE against r2SCAN": {"on_each_member's_sign": {"agree": 3, "disagree": 0}, "on_each_pair's_order": {"agree": 3, "disagree": 0}, "mean_difference": -88.7, "mean_absolute_difference_as_percent_of_the_mean_size": 13.9, "mean_absolute_difference_in_changes_between_members_as_percent_of_their_mean_size": 4.9}, "LDA against r2SCAN": {"on_each_member's_sign": {"agree": 3, "disagree": 0}, "on_each_pair's_order": {"agree": 3, "disagree": 0}, "mean_difference": -54.3, "mean_absolute_difference_as_percent_of_the_mean_size": 8.5, "mean_absolute_difference_in_changes_between_members_as_percent_of_their_mean_size": 2.7}}}]}